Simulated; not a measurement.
{"subject": "Segregation of P to the Σ7 (321)[-111] symmetric tilt boundary of Rh (fcc)", "series": ["Guests at the Σ7 (321)[-111] symmetric tilt boundary of Rh (fcc), in which the guest changes", "P at the grain boundaries of Rh (fcc), in which the boundary changes", "P at the Σ7 (321)[-111] symmetric tilt boundary of fcc metals, in which the host changes"], "method": "Plane-wave PAW r²SCAN, at a cutoff of 450 eV, with no spin–orbit coupling, zero-point energy or entropy. The periodic cell has 144 sites and one guest for every 0.81 nm² of the boundary, 8.5 Å from its images. Its size is fixed, and its second boundary, whose atoms are held, is 12.4 Å away. The learned potential PET-MAD proposed forms at the boundary from 62 starts. r²SCAN relaxed 7 of those forms, mostly the likeliest to be lowest. The perfect crystal, in a cell of 108 sites, was searched likewise. The starts had the guest both on sites and in holes, and an atom that it replaces goes to the perfect crystal. A guest beside a vacancy wasn't tried, and a large one may lie lower there. Relaxations ran to 0.015 eV/Å, looser than the program's default, on 5 k-points with a Gaussian smearing of 0.25 eV. Each energy is a single point on 29 k-points, at a smearing of 0.15 eV, with a search for lower electronic states, extrapolated to no smearing. In those the program solves a few k-points and interpolates to the rest, which isn't its default, and the search's trials take a coarser mesh. The other cells' meshes are about as dense. The other methods are such single points on r²SCAN's lowest structures, scaled to their own volume of Rh: PBEsol (360 eV, lengths × 0.9943) and RPBE (360 eV, lengths × 1.0142). Neighbours are an element's atoms up to 1.25 times as far as its nearest. A segregation energy is a form's energy less that of the guest's lowest form in the perfect crystal, so a negative one means that the boundary binds it. Whether the guest would dissolve or precipitate isn't tested.", "known_errors": "In our tests on 14 cases in metals, twice the area moved the lowest segregation energy by 0.04 eV on average (6% of the mean size, and at most 0.20 eV), and the change in the work of separation by 0.05 eV on average (5% of the mean size, and at most 0.39 eV). Harder searches on other potentials found a form over 0.05 eV lower, in the bulk or at the boundary, in none of 40 random cases, and on the faces in 1 of 40.", "lab_check": "This sort missed its lab check, of segregation energies in metals. Differences between guests' enthalpies in one metal were off by 0.43 eV, or 139% of their measured size. The median of three of our higher-energy boundaries stood for a polycrystal. Ours is the lowest site's energy at 0 K, while a measurement is made hot, and averages over many sites.", "clean_boundary": {"method": "r²SCAN", "crystal": "fcc", "sigma": 7, "disorientation_deg": 38.21, "energy_J_m2": 1.349, "excess_volume_A": 0.25, "work_of_separation_J_m2": 4.01, "roomiest_hole_radius_A": 2.13, "roomiest_hole_radius_in_the_bulk_A": 1.9, "repeat_in_coincidence_cells": 1, "found_by": "A search of 1,778 trials on interatomic potentials, ranked by the learned PET-MAD, varied the grains' slide, the boundary's number of atoms and its repeat, at the crystal's composition. r²SCAN relaxed the lowest candidates, and this is the lowest of those that ended soundly, or the simplest that ties with it."}, "in_the_perfect_crystal": [{"form": "in place of Rh", "r²SCAN": {"site_without_the_guest": {"neighbours": "12 Rh at a mean 2.69 Å", "Voronoi_volume_A3": 13.7}, "guest_to_neighbours_A": {"Rh": [2.5, 2.52, 2.52, 2.54, 2.65, 2.65, 2.69, 2.69, 2.81, 2.82, 2.83, 2.85]}, "guest_Voronoi_volume_A3": 13.4, "largest_move_of_the_host_A": 0.03, "guest_Bader_charge_e": -0.08}}, {"form": "interstitial", "r²SCAN": {"nearest_site_of_the_clean_cell_A": 1.9, "guest_to_neighbours_A": {"Rh": [2.15, 2.15, 2.15, 2.15, 2.15, 2.15]}, "guest_Voronoi_volume_A3": 9.9, "largest_move_of_the_host_A": 0.25, "guest_Bader_charge_e": 0.57, "above_the_lowest_eV": 1.03}}], "at_the_boundary": [{"form": "interstitial, 0.5 Å from the plane", "such_places_per_nm2": 7.4, "r²SCAN": {"nearest_site_of_the_clean_cell_A": 2.11, "guest_to_neighbours_A": {"Rh": [2.24, 2.25, 2.28, 2.31, 2.31, 2.32, 2.54, 2.63, 2.66]}, "guest_Voronoi_volume_A3": 10.7, "largest_move_of_the_host_A": 0.16, "guest_Bader_charge_e": 0.15, "segregation_energy_eV": -1.68}}, {"form": "in place of Rh, 0.5 Å from the plane", "such_places_per_nm2": 7.4, "r²SCAN": {"site_without_the_guest": {"neighbours": "9 Rh at a mean 2.58 Å", "Voronoi_volume_A3": 14.0}, "guest_to_neighbours_A": {"Rh": [2.3, 2.36, 2.37, 2.41, 2.45, 2.49, 2.56, 2.7, 2.85]}, "guest_Voronoi_volume_A3": 12.5, "largest_move_of_the_host_A": 0.39, "guest_Bader_charge_e": 0.02, "segregation_energy_eV": -1.64}}, {"form": "in place of Rh, 0.8 Å from the plane (the roomiest site)", "such_places_per_nm2": 7.4, "r²SCAN": {"site_without_the_guest": {"neighbours": "10 Rh at a mean 2.68 Å", "Voronoi_volume_A3": 14.9}, "guest_off_that_site_A": 0.52, "guest_to_neighbours_A": {"Rh": [2.29, 2.31, 2.37, 2.4, 2.41, 2.68]}, "guest_Voronoi_volume_A3": 13.7, "largest_move_of_the_host_A": 0.49, "guest_Bader_charge_e": 0.1, "segregation_energy_eV": -1.17}}, {"form": "in place of Rh, 1.4 Å from the plane", "such_places_per_nm2": 7.4, "r²SCAN": {"site_without_the_guest": {"neighbours": "11 Rh at a mean 2.69 Å", "Voronoi_volume_A3": 14.5}, "guest_off_that_site_A": 0.38, "guest_to_neighbours_A": {"Rh": [2.37, 2.42, 2.43, 2.43, 2.44, 2.51, 2.52, 2.75]}, "guest_Voronoi_volume_A3": 12.9, "largest_move_of_the_host_A": 0.38, "guest_Bader_charge_e": -0.01, "segregation_energy_eV": -0.81}}, {"form": "in place of Rh, 1.9 Å from the plane", "such_places_per_nm2": 7.4, "r²SCAN": {"site_without_the_guest": {"neighbours": "12 Rh at a mean 2.74 Å", "Voronoi_volume_A3": 14.5}, "guest_off_that_site_A": 0.46, "guest_to_neighbours_A": {"Rh": [2.24, 2.35, 2.35, 2.4, 2.44, 2.59, 2.59, 2.67, 2.75]}, "guest_Voronoi_volume_A3": 12.1, "largest_move_of_the_host_A": 0.92, "guest_Bader_charge_e": 0.08, "segregation_energy_eV": -0.53}}, {"form": "near a site of Rh, whose atom it has pushed into a hole, 1.4 Å from the plane", "such_places_per_nm2": 7.4, "r²SCAN": {"site_without_the_guest": {"neighbours": "10 Rh at a mean 2.68 Å", "Voronoi_volume_A3": 14.9}, "guest_off_that_site_A": 0.81, "guest_to_neighbours_A": {"Rh": [2.21, 2.28, 2.29, 2.3, 2.3, 2.41, 2.73]}, "guest_Voronoi_volume_A3": 12.0, "largest_move_of_the_host_but_for_the_pushed_atom_A": 0.4, "guest_Bader_charge_e": 0.18, "segregation_energy_eV": -0.19}}, {"form": "in place of Rh, 3.0 Å from the plane (the tightest site)", "such_places_per_nm2": 7.4, "r²SCAN": {"site_without_the_guest": {"neighbours": "12 Rh at a mean 2.67 Å", "Voronoi_volume_A3": 13.5}, "guest_to_neighbours_A": {"Rh": [2.44, 2.47, 2.5, 2.5, 2.56, 2.62, 2.63, 2.68, 2.69, 2.9, 2.92, 3.03]}, "guest_Voronoi_volume_A3": 13.0, "largest_move_of_the_host_A": 0.19, "guest_Bader_charge_e": -0.05, "segregation_energy_eV": -0.18}}], "lowest_form": {"segregation_energy_eV": {"r²SCAN": -1.68, "PBEsol": -1.66, "RPBE": -1.65}, "agreement": "The methods agree on the sign. In r²SCAN, PBEsol and RPBE the boundary binds the guest. They span 0.03 eV, or 2% of the largest."}, "cohesion": {"method": "The cell is parted at the weakest cut that was found for the clean boundary (others may be as weak) by 13 Å of vacuum, with a dipole correction, and relaxed. The change in the work of separation is the guest's energy on the faces less that in its lowest form at the boundary (Rice and Wang's measure), so a positive one strengthens it and a negative one embrittles it. This is ideal brittle parting, with no plasticity, and it matters only as far as the guest gathers there. r²SCAN relaxed 3 of the potential's forms on the faces.", "lab_check": "This sort passed its lab check, of the sign of a guest's effect on cohesion in metals. Most of those measurements are loose, and the size of the change is unchecked.", "doubts": ["Some of these results are doubtful; see the notes after them."], "with_the_guest_in_its_lowest_form_on_or_just_under_either_face": {"form": "in place of Rh, 0.3 Å beneath the outermost plane of a face, though open to the vacuum", "r²SCAN": {"site_without_the_guest": {"neighbours": "6 Rh at a mean 2.62 Å"}, "guest_off_that_site_A": 0.36, "guest_to_neighbours_A": {"Rh": [2.3, 2.37, 2.38, 2.48, 2.58, 2.59]}, "largest_move_of_the_host_A": 0.1, "guest_Bader_charge_e": -0.07, "change_in_work_function_eV": 0.1, "segregation_energy_eV": -2.56}, "change_in_work_of_separation_eV_per_guest": {"r²SCAN": -0.87, "PBEsol": -0.91, "RPBE": -0.72}, "at_this_coverage": {"r²SCAN": {"J_m2": -0.17, "percent_of_the_clean_work": -4.3}}, "agreement": "The methods agree on the sign. In r²SCAN, PBEsol and RPBE it lowers the work of separation of the boundary. They span 0.19 eV, or 21% of the largest."}, "with_the_guest_left_where_that_cut_finds_it": {"form": "added, 0.2 Å beyond the outermost plane of a face", "r²SCAN": {"guest_to_neighbours_A": {"Rh": [2.31, 2.41, 2.43, 2.48, 2.51, 2.53]}, "largest_move_of_the_host_A": 0.18, "guest_Bader_charge_e": -0.1, "change_in_work_function_eV": 0.13, "segregation_energy_eV": -2.54}, "change_in_work_of_separation_eV_per_guest": {"r²SCAN": -0.86, "PBEsol": -0.9, "RPBE": -0.71}, "at_this_coverage": {"r²SCAN": {"J_m2": -0.17, "percent_of_the_clean_work": -4.2}}, "agreement": "The methods agree on the sign. In r²SCAN, PBEsol and RPBE it lowers the work of this parting, which isn't the easiest. They span 0.19 eV, or 21% of the largest."}, "notes_on_the_results": {"doubts": ["In r²SCAN, on the faces, the cell without the guest is magnetic, which may be an artefact."]}}, "structure": {"about": "The lowest form at the boundary, relaxed in r²SCAN, in Å, from the guest outwards. The boundary is normal to z.", "cell": [[8.777, -4.105, 0.0], [2.194, 8.21, 0.0], [0.0, 0.0, 24.875]], "atoms": "P 0.00 0.00 0.00; Rh -0.17 0.88 -2.06; Rh 1.00 -0.34 1.99; Rh -1.39 1.06 1.47; Rh -0.14 -1.83 -1.41; Rh 2.01 1.05 -0.45; Rh -1.27 -1.61 1.08; Rh -2.36 -0.26 -0.92; Rh -0.09 2.63 -0.04; Rh 2.17 -1.54 -0.04; Rh 2.07 -0.63 -2.49; Rh 0.95 2.32 2.42; Rh 0.84 -3.12 1.38; Rh -2.34 2.34 -1.41; Rh -1.29 -0.65 3.51; Rh -2.48 -3.14 -0.40; Rh -0.15 -0.92 -4.00; Rh 2.06 2.03 -2.97; Rh -2.36 0.56 -3.49; Rh 3.21 2.61 1.04; Rh -0.14 3.50 -2.49; Rh -2.34 -2.08 -2.95; Rh 2.04 -3.29 -1.95; Rh 3.14 -1.81 2.42; Rh 4.27 -0.25 -0.90; Rh 3.12 0.83 2.95; Rh -3.42 2.59 1.04; Rh -1.26 3.82 1.88; Rh -0.13 -4.39 -0.90; Rh 0.91 -2.12 3.96; Rh 0.91 0.54 4.47; Rh -3.47 -1.80 2.45; Rh -1.27 2.01 3.96; Rh -1.28 -3.30 2.98; Rh -3.49 0.82 2.96; Rh -4.46 -1.52 -0.03; Rh -4.64 0.96 -0.38; Rh -0.16 1.75 -4.55; Rh -0.15 -3.56 -3.48; Rh 4.28 2.33 -1.42; Rh -4.53 -0.61 -2.48; Rh 2.03 0.26 -5.00; Rh 2.03 -2.39 -4.50; Rh 4.24 0.55 -3.46; Rh 4.25 -2.08 -2.93; Rh -2.35 3.19 -3.97; Rh 3.15 -4.38 1.88; Rh -2.36 4.95 -1.96; Rh 3.11 -0.93 4.96; Rh 0.93 -4.74 3.47; Rh 0.92 3.17 4.98; Rh -3.46 3.48 3.46; Rh -2.35 -1.20 -5.48; Rh -1.28 -2.40 5.50; Rh -1.28 0.26 5.99; Rh -3.48 -0.93 4.97; Rh -3.57 5.09 1.36; Rh 3.11 -3.57 4.46; Rh -0.16 -0.05 -6.50; Rh 3.11 1.71 5.49; Rh 2.04 2.90 -5.49; Rh -1.28 4.64 4.46; Rh -0.16 -2.69 -6.01; Rh -2.36 1.43 -6.02; Rh -0.16 4.38 -5.00; Rh 0.93 -1.21 6.47; Rh -3.48 1.72 5.48; Rh 2.04 -5.02 -3.97; Rh -4.55 0.27 -4.99; Rh -4.55 -2.38 -4.49; Rh 5.31 2.01 3.94; Rh 4.24 -1.20 -5.47; Rh 0.91 -3.85 5.99; Rh -1.27 2.90 6.48; Rh 0.91 1.41 7.01; Rh 2.04 -1.51 -6.99; Rh 4.22 1.42 -6.01; Rh -0.16 2.61 -7.03; Rh 2.03 1.13 -7.52; Rh 2.04 -4.16 -6.50; Rh -2.35 4.06 -6.49; Rh 3.12 -0.06 7.48; Rh 3.11 -2.69 7.00; Rh -3.47 4.36 5.98; Rh -1.27 -1.52 7.99; Rh -3.47 -0.06 7.49; Rh -3.48 -2.69 7.00; Rh -2.36 -0.33 -8.02; Rh -2.36 -2.97 -7.52; Rh -4.55 -1.51 -6.99; Rh 0.92 4.04 7.49; Rh -1.27 1.13 8.51; Rh -0.18 -1.80 -8.55; Rh -4.55 1.14 -7.52; Rh 3.12 -5.32 6.47; Rh 3.12 2.59 7.99; Rh -0.18 0.83 -9.01; Rh 0.92 -2.98 8.51; Rh 0.92 -0.34 9.01; Rh 4.22 -0.33 -8.02; Rh -3.47 2.59 7.98; Rh -2.37 2.30 -8.55; Rh -0.16 -4.43 -8.03; Rh 2.03 -0.61 -9.53; Rh 2.02 -3.28 -9.01; Rh 4.21 2.30 -8.55; Rh -1.28 3.77 9.01; Rh 0.91 2.30 9.54; Rh -0.16 3.50 -9.54; Rh 3.10 -1.81 9.54; Rh -3.48 -1.81 9.54; Rh 1.99 2.01 -10.04; Rh 3.11 0.82 10.00; Rh 3.11 -4.44 9.01; Rh -2.40 -2.10 -10.04; Rh -2.37 4.94 -9.00; Rh -3.47 5.23 8.51; Rh -4.55 -0.61 -9.53; Rh -1.28 -3.28 10.00; Rh -1.27 -0.62 10.52; Rh -3.48 0.83 10.00; Rh -2.38 0.48 -10.57; Rh 4.18 -2.10 -10.04; Rh -0.07 -0.76 -11.10; Rh -0.18 -3.62 -10.57; Rh 0.89 -2.10 11.03; Rh -1.30 2.01 11.03; Rh 4.21 0.48 -10.57; Rh -0.25 1.72 -11.42; Rh 0.93 -4.72 10.52; Rh 0.91 0.48 11.56; Rh -3.46 3.49 10.52; Rh -2.26 3.34 -11.10; Rh 1.94 -2.38 -11.42; Rh 2.13 -4.87 -11.10; Rh 5.28 2.00 11.03; Rh -1.28 4.59 11.56; Rh 3.11 -3.62 11.56; Rh 3.23 -0.76 12.09; Rh -4.64 -2.38 -11.42; Rh -3.36 -0.76 12.09; Rh 1.03 3.34 12.09; Rh -1.35 -2.38 12.41; Rh 3.04 1.72 12.41; Rh -3.54 1.72 12.41"}, "run_times": ["relaxations with the learned potential PET-MAD, which propose the guest's sites, 3 runs (108 to 144 atoms): 115 to 261 s each on 16 vCPUs (AMD EPYC).", "r²SCAN relaxation, 14 runs (108 to 145 atoms): 100 to 604 s each on 8 vCPUs (AMD EPYC, Intel Xeon).", "r²SCAN single point, with a search for lower electronic states, in the DFT code, 4 runs (108 to 144 atoms): 33 to 125 s each on one H200.", "r²SCAN single point, with a search for lower electronic states, in the DFT code, 2 runs (109 to 144 atoms): 35 to 128 s each on one H100.", "PBEsol stresses of the perfect crystal, for its lattice, in the DFT code (1 atoms): 6 s on 16 vCPUs (AMD EPYC).", "PBEsol single point, with a search for lower electronic states, in the DFT code, 2 runs (108 atoms): 144 to 214 s each on 8 vCPUs (AMD EPYC).", "RPBE stresses of the perfect crystal, for its lattice, in the DFT code (1 atoms): 5 s on 16 vCPUs (AMD EPYC).", "RPBE single point, with a search for lower electronic states, in the DFT code, 2 runs (108 atoms): 247 to 356 s each on 8 vCPUs (AMD EPYC).", "r²SCAN single point, with a search for lower electronic states, in the DFT code, 8 runs (144 to 145 atoms): 840 to 2,940 s each on 16 vCPUs (AMD EPYC, Intel Xeon).", "PBEsol single point, with a search for lower electronic states, in the DFT code (145 atoms): 377 s on 16 vCPUs (AMD EPYC 9R45).", "PBEsol single point, with a search for lower electronic states, in the DFT code, 2 runs (144 atoms): 23 to 34 s each on one H200.", "RPBE single point, with a search for lower electronic states, in the DFT code (145 atoms): 1,490 s on 16 vCPUs (Intel Xeon Platinum 8259CL).", "RPBE single point, with a search for lower electronic states, in the DFT code, 2 runs (144 atoms): 36 to 40 s each on one H200.", "r²SCAN relaxation, 8 runs (143 to 145 atoms): 682 to 2,184 s each on 16 vCPUs (AMD EPYC, AMD EPYC 9755, AMD EPYC 9R45, Intel Xeon, Intel Xeon 6975P-C).", "r²SCAN relaxation (144 atoms): 22 s on one H200.", "r²SCAN single point, with a search for lower electronic states, in the DFT code, 3 runs (144 to 145 atoms): 2,165 to 3,083 s each on 32 vCPUs (Intel Xeon).", "PBEsol single point, with a search for lower electronic states, in the DFT code, 2 runs (144 to 145 atoms): 34 to 36 s each on one H100.", "RPBE single point, with a search for lower electronic states, in the DFT code, 2 runs (144 to 145 atoms): 46 to 48 s each on one H100."]}